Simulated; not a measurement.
{"formula": "Mn3C", "space_group": "P6_322", "property": "a calculation that gave no result", "of": {"calculation": "magnetocrystalline anisotropy", "settings": {"functional": "r2SCAN", "self-consistent": false}}, "method": {"name": "magnetocrystalline anisotropy, for the crystal as relaxed in r²SCAN", "program": "dft"}, "notes": ["The remaining notes are on the crystal's structure and ground state.", "r²SCAN can give a metal moments that are too large, or that the real one lacks, and can choose the wrong order."], "caution": "The crystal's structure or ground state is in some doubt; see the notes after the results.", "structure": {"cell": {"a": 4.903, "c": 4.511}, "sites": [["Mn", "6g", 0.3278, 0, 0], ["C", "2c", "1/3", "2/3", 0.25]], "relaxed_in": "r²SCAN", "starting_structure": "a guess, made by putting other elements into another crystal's structure, and relaxing or resizing it with learned potentials"}, "ground_state": {"method": "r²SCAN", "program": "dft", "energy_above_hull_meV_per_atom": 60, "magnetic_order": "antiferromagnetic"}, "notes_on_the_results": {"notes": ["The anisotropy is not settled, since the spins' response to spin–orbit coupling comes out unstable. An unstable response may be the method's fault, or the calculated collinear order may be no minimum.", "The remaining notes are on the crystal's structure and ground state.", "In its magnetic order, a distortion strains the crystal by up to 1.7% and shifts atoms by up to 0.08 Å, which is averaged out in the structure that is given."]}, "run_times": {"this_calculation": ["r²SCAN single point with force-theorem magnetic anisotropy, stopped by an error, 3 runs (16 atoms, 216 k-points, spin-polarised): 61 s to 1.9 min each on 16 vCPUs (AMD EPYC), summing to 4.4 min."]}}